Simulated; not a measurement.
{"formula": "Gd2AgAl3", "space_group": "R-3m", "property": "Bader charges", "method": {"name": "r²SCAN, with Bader's analysis of the density", "program": "our DFT code", "known_error": "In our tests on over 100 crystals, our DFT code's and VASP's mean charges of an element differed by 0.01 e in the median, and by about 0.3 e at most, in perchlorates, where our DFT code's match a calculation with all the electrons."}, "notes": ["A Bader charge is not an oxidation state: in a salt it's usually smaller, and in an alloy it also counts how the atoms share the space.", "Our own script averages the atoms' charges, and gives any maximum of the density on a bond between two like atoms of a non-metal or metalloid to those atoms.", "Electrons between the atoms, as in an electride, count as an atom's unless the density has a maximum there.", "The remaining notes are on the crystal's structure and ground state.", "r²SCAN can choose the wrong magnetic order in a metal."], "structure": {"cell": {"a": 5.622, "c": 13.505}, "sites": [["Gd", "6c", 0, 0, 0.3774], ["Ag", "3a", 0, 0, 0], ["Al", "9d", 0.5, 0, 0.5]], "relaxed_in": "r²SCAN", "starting_structure": "a guess, made by putting other elements into another crystal's structure, and relaxing or resizing it with learned potentials"}, "values": {"mean_charges_e": {"Gd": 1.21, "Ag": -1.53, "Al": -0.3}, "mean_basin_volumes_Å3": {"Gd": 19.5, "Ag": 25.5, "Al": 19.6}}, "ground_state": {"method": "r²SCAN", "program": "our DFT code", "energy_above_hull_meV_per_atom": 0, "magnetic_order": "antiferromagnetic"}, "run_times": {"this_property": ["Our DFT code, r²SCAN single point with Bader charges (12 atoms, 392 k-points, spin-polarised): 27 s on 16 vCPUs (Intel Xeon)."]}}